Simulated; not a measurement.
{"property": "local vibrational modes of a defect", "host": "wurtzite GaN", "formula": "GaN", "defect": "P on a site of N", "symbol": "P_N", "charge": "0", "space_group_of_the_host": "P6_3mc", "series": ["Local modes of an atom on a site of N in wurtzite GaN", "Local modes of P_N in wurtzite GaN, by charge", "Local modes of P_N(0) across hosts"], "method": "Every value is calculated by DFT, and not measured, in the plane-wave PAW program VASP 6.6.1, and is in the meta-GGA r²SCAN unless it's under another method's name. The cell has 72 sites, on the lattice of r²SCAN in our DFT code, with one mean-value k-point, a cutoff of 500 eV and the PAW files Ga_d_GW, N_GW_new and P_GW. Each run began with a rough one in PBEsol. The form and spin that it starts from were the lowest at this charge in HSE06, in a search of many sites, shapes and spins in our DFT code, on an earlier build, in which this charge is stable for some Fermi levels. That leaves out states whose carrier spreads into the host's bands. Such a search misses a lower form in about 4% of cases. r²SCAN relaxed that start, and moved the light atom (P#1) by ±0.02 Å along three axes. The other force constants began as the perfect supercell's in r²SCAN, with guessed springs for new bonds. Those that a local mode needs were then calculated, by further moves along it, until at least 95% of it lay along calculated moves. That analysis is by our own code. To compare methods, the screened hybrid HSE06 and the GGAs PBEsol and RPBE were each set to relax the defect in that cell, and to move it there along the highest of those modes, up to three (only the highest of a degenerate set), allowing for a small change in their shape. All keep that one lattice. Each method's own would change its values. There is no dispersion term, spin–orbit coupling, temperature or zero-point expansion of the lattice.", "lab_check": "For modes of heavier atoms, r²SCAN passed a check against 45 measured lines in semiconductors, with none in an oxide. It found no mode for one. Its harmonic values of the rest were 2.0% off on average and 9% at worst, and its changes between defects in one host were 8% off, with the right sign in 269 of the 270 that were over 3%. HSE06 was about 2% off, and PBEsol and RPBE 3 to 4% too low. Over both H and heavier atoms, 45 isotope shifts were 4.6% off. Most of the measured lines were read in abstracts, reviews and tables, and no mode in a gap of the host's bands was among them.", "known_error": "In 95 defects in oxides, nitrides and other crystals with wide gaps, a cell of about twice this size changed local modes by 0.5% on average and 2.6% at most, but for one that relaxed otherwise. A 2×2×2 k-mesh changed those of about 120 defects by 0.2% on average and 3% at most. Harder PAW files at 950 eV changed 115 defects' modes by 0.5% on average and 7% at most. Moving every atom changed three defects' by at most 0.2%. A mode near a band's edge can count as local in one cell and not in another, and one can be missed if it's weakly localised, above all in a gap, or if it lies mostly on a displaced neighbour. Under 1,000 cm⁻¹ HSE06's values, which come from its forces, are now and then rough. ", "definitions": "A local mode here lies outside the perfect crystal's phonon bands (over 1% above their top, or in a gap and 2.5% clear of them), and has at least 30% of its kinetic energy on the light atoms and their neighbours. The defect's other atoms may have modes of their own, which are given apart, and only where they were calculated and lie over 2% above the bands. The point group is that of the atoms within about 3 Å of the defect, to 0.05 Å. Modes that it makes degenerate are given as one, at their mean, since the cell's shape and its k-points can split them, and can lower the point group too. Wavenumbers are harmonic unless they're called anharmonic, and are for each element's commonest isotope. Whether a mode shows in infrared absorption or Raman scattering isn't calculated. A light atom's force constants and own wavenumbers are with every other atom held, along its three principal axes, and aren't lines of a spectrum. Its quartiles are those of the wavenumbers among which its kinetic energy along that axis is shared once all atoms move. Inside the host's bands these are rough, since they rest mostly on the perfect crystal's force constants, and are no sharp lines. A small v is a vacancy.", "structure_in_r²SCAN": {"shape": "One P lies on a 4-fold site of N, with 4 Ga at 2.20 to 2.21 Å.", "point_group": "C3v", "atoms_Å": {"P#1": "0.000 0.000 0.000", "Ga#2": "1.796 1.025 0.742", "Ga#3": "-0.004 -2.068 0.741", "Ga#4": "-1.794 1.029 0.743", "Ga#5": "-0.004 0.000 -2.206"}, "largest_force_left_eV/Å": 0.005}, "electrons_in_r²SCAN": {"net_spin_μB": 0, "least_gap_within_one_spin_at_the_k_point_eV": 3.45, "energies_of_other_net_spins_above_it_unrelaxed_eV": {"2 μB": 3.44}}, "top_of_the_host's_phonon_bands_in_r²SCAN": "742 cm⁻¹, from the force constants of a perfect cell of 156 sites. Those lack the long-range field of the longest longitudinal optical waves, which may lie higher, or in a gap. Without that field a gap among the optical bands can also close, and a mode in it then isn't listed.", "local_modes": [{"r²SCAN_wavenumber_cm⁻¹": 480, "degeneracy": "unclear, as this calculation mixes a degenerate pair with a single mode beside it", "split_in_this_cell_into_cm⁻¹": [480, 479], "lies": "in the gap between the host's phonon bands, from 342 to 538 cm⁻¹", "shares_of_its_kinetic_energy": {"P#1": 0.73, "Ga#2": 0.09, "Ga#5": 0.07, "Ga#3": 0.03, "Ga#4": 0.03}, "by_method_cm⁻¹": {"r²SCAN": 480, "HSE06": 479, "PBEsol": 466, "RPBE": 475}, "methods'_range_as_%_of_their_mean": 2.9}, {"r²SCAN_wavenumber_cm⁻¹": 478, "degeneracy": "unclear, as this cell splits it from a partner, or mixes it with another mode, or its partner was missed", "lies": "in the gap between the host's phonon bands, from 342 to 538 cm⁻¹", "shares_of_its_kinetic_energy": {"P#1": 0.73, "Ga#4": 0.12, "Ga#3": 0.11}, "moves_for_a_longest_of_1": {"P#1": "0.50 -0.86 -0.06", "Ga#3": "-0.01 0.25 -0.08", "Ga#4": "-0.21 0.14 0.09"}, "changes_of_bonds_with_those_moves": {"P#1–Ga#3": -1.05, "P#1–Ga#4": 1.1}, "direction_of_P#1's_move": "87° from the c axis", "by_method_cm⁻¹": {"r²SCAN": 478, "HSE06": 478, "PBEsol": 464, "RPBE": 472}, "methods'_range_as_%_of_their_mean": 3.0}], "light_atoms_in_r²SCAN": [{"atom": "P#1", "neighbours_Å": {"Ga#2": 2.196, "Ga#3": 2.197, "Ga#4": 2.198, "Ga#5": 2.206}, "principal_axes": [{"axis": "0.04 0.01 1.00", "force_constant_eV/Å²": 22.5, "own_wavenumber_cm⁻¹": 445, "quartiles_cm⁻¹": [480, 480, 480]}, {"axis": "0.76 0.65 -0.04", "force_constant_eV/Å²": 21.9, "own_wavenumber_cm⁻¹": 439, "quartiles_cm⁻¹": [480, 480, 480]}, {"axis": "0.65 -0.76 -0.02", "force_constant_eV/Å²": 21.8, "own_wavenumber_cm⁻¹": 437, "quartiles_cm⁻¹": [480, 480, 480]}]}], "bonds_by_method_Å": {"mean from P#1 to Ga#2, Ga#3, Ga#4 and Ga#5": {"r²SCAN": 2.2, "HSE06": 2.204, "PBEsol": 2.203, "RPBE": 2.201}}, "host_crystal": {"primitive_cell_Å": ["3.1839 0.0000 0.0000", "-1.5920 2.7574 0.0000", "0.0000 0.0000 5.1846"], "supercell_matrices": {"72 sites": [[-2, 1, 1], [2, -1, 1], [3, 3, 1]]}}, "run_times": ["r²SCAN relaxation, force constants and local modes, in VASP, in the small cell (72 atoms): 2,228 s on 16 vCPUs (AMD EPYC).", "HSE06 relaxation and displacements, in VASP, in the small cell (72 atoms): 1,994 s on 32 vCPUs (AMD EPYC).", "PBEsol relaxation and displacements, in VASP, in the small cell (72 atoms): 398 s on 16 vCPUs (AMD EPYC).", "RPBE relaxation and displacements, in VASP, in the small cell (72 atoms): 240 s on 16 vCPUs (AMD EPYC).", "r²SCAN single point at another spin, in VASP, in the small cell (72 atoms): 291 s on 16 vCPUs (AMD EPYC)."]}